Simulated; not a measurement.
{"series": "Single impacts of Ar at 50 eV on Si₀.₅Ge₀.₅(100)-(2×1), with one Cl on each dimer atom, at 75° from the normal", "what_changes": "the aim, and with it the azimuth", "about": "These values are gathered from the members' own records, and the series may have further members that aren't given here. A pair of members is compared in the methods that have both. The methods disagree on it if two put it in opposite orders, each by more than any stated margin, and it's otherwise too close to tell if one is within that margin. Signs are counted likewise. A percentage is null where the mean size is within the margin. Agreement between methods doesn't show that they're right.", "quantities": [{"quantity": "the share of its energy that the projectile takes away, in %", "methods_and_checks": ["Each value is from one trajectory of a neutral atom into a slab at rest, by Born–Oppenheimer dynamics in VASP in the functional that is named. It hasn't been checked against measurements. The periodic cells are small, which can change what leaves and the damage. Such cells were tested against much larger ones with Ar, on a learned potential. Where either cell lost an atom off its top, both lost as many in about 70%. The counts of broken bonds differed by 28% of their mean. Bonds are judged by distance."], "members": [{"member": "point 1 of an evenly scattered sequence", "note": "In r²SCAN: The Ar is reflected, and keeps 47.00 eV (94.0% of its energy). Nothing else leaves within 551 fs. No bond is left broken or new. Its own record lists a doubt.", "r²SCAN": 94.0}, {"member": "point 2 of an evenly scattered sequence", "note": "In r²SCAN: The Ar is reflected, and keeps 43.10 eV (86.2% of its energy). Nothing else leaves within 596 fs. No bond is left broken or new. Its own record lists a doubt.", "r²SCAN": 86.2}]}, {"quantity": "the projectile's greatest depth beneath the host's highest atom, in Å", "methods_and_checks": ["Each value is from one trajectory of a neutral atom into a slab at rest, by Born–Oppenheimer dynamics in VASP in the functional that is named. It hasn't been checked against measurements."], "members": [{"member": "point 1 of an evenly scattered sequence", "note": "Its own record lists a doubt.", "r²SCAN": -3.65}, {"member": "point 2 of an evenly scattered sequence", "note": "Its own record lists a doubt.", "r²SCAN": -2.85}]}, {"quantity": "the greatest kinetic energy of any of the slab's atoms, in eV", "methods_and_checks": ["Each value is from one trajectory of a neutral atom into a slab at rest, by Born–Oppenheimer dynamics in VASP in the functional that is named. It hasn't been checked against measurements."], "members": [{"member": "point 1 of an evenly scattered sequence", "note": "Its own record lists a doubt.", "r²SCAN": 0.85}, {"member": "point 2 of an evenly scattered sequence", "note": "Its own record lists a doubt.", "r²SCAN": 3.53}]}, {"quantity": "the potential energy at the step with the greatest force on the projectile, in eV", "methods_and_checks": ["Single points in VASP on structures from one r²SCAN trajectory for each member, counted from the slab at rest and the projectile far away. All the methods share those structures, and what an impact leaves is partly chance, so their agreement doesn't make a jump between members a trend. No such energy has been checked against a measurement."], "members": [{"member": "point 1 of an evenly scattered sequence", "note": "Its own record lists a doubt.", "r²SCAN": 2.86, "r²SCAN+rVV10": 2.78, "PBEsol": 2.54, "RPBE": 3.03, "HSE06": 2.84}, {"member": "point 2 of an evenly scattered sequence", "note": "Its own record lists a doubt.", "r²SCAN": 7.02, "r²SCAN+rVV10": 6.88, "PBEsol": 6.34, "RPBE": 7.43}], "agreement": {"margin": 0.2, "all methods": {"on_each_member's_sign": {"agree": 2, "disagree": 0}, "on_each_pair's_order": {"agree": 1, "disagree": 0}}, "r²SCAN+rVV10 against r²SCAN": {"on_each_member's_sign": {"agree": 2, "disagree": 0}, "on_each_pair's_order": {"agree": 1, "disagree": 0}, "mean_difference": -0.11, "mean_absolute_difference_as_percent_of_the_mean_size": 2.2, "mean_absolute_difference_in_changes_between_members_as_percent_of_their_mean_size": 1.4}, "PBEsol against r²SCAN": {"on_each_member's_sign": {"agree": 2, "disagree": 0}, "on_each_pair's_order": {"agree": 1, "disagree": 0}, "mean_difference": -0.5, "mean_absolute_difference_as_percent_of_the_mean_size": 10.1, "mean_absolute_difference_in_changes_between_members_as_percent_of_their_mean_size": 8.7}, "RPBE against r²SCAN": {"on_each_member's_sign": {"agree": 2, "disagree": 0}, "on_each_pair's_order": {"agree": 1, "disagree": 0}, "mean_difference": 0.29, "mean_absolute_difference_as_percent_of_the_mean_size": 5.9, "mean_absolute_difference_in_changes_between_members_as_percent_of_their_mean_size": 5.8}}}]}